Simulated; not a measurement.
{"material": "Im-3m W(110) on P4₂/mnm GeO₂(100)", "family": "metals on semiconductors and insulators", "design": {"substrate": "GeO2", "film": "W", "fit": 1}, "method": "One abrupt interface between two stoichiometric slabs in vacuum, at 0 K, with the film strained to the substrate. Indices are on the axes of each space group's standard setting. Each crystal was relaxed beforehand in r²SCAN+rVV10 in VASP. The learned potential PET-MAD ranked its faces and endings, and with D3 chose the arrangement, and but for magnetic metals and some other magnets set the film's thinning and inner displacements and each slab's far face, which DFT holds as they are. r²SCAN+rVV10 in our DFT code (PAW, 480 eV, dipole correction) relaxed up to 6 Å on each side of the interface, and the same atoms of each slab alone, for up to three pairs of endings. The values are those of the pair with the highest work of separation less the cost of its two cuts, which is the potential's less what the bare slabs gain in DFT. Band edges are those of the unstrained bulk crystals in HSE06, plus any spin–orbit shift from r²SCAN in VASP, lined up by the atoms' potentials in each slab's middle, and followed to the interface along any field there.", "check_against_measurements": {"summary": "The barriers were compared with published measurements on 249 pairs, whatever face was measured and with a pair's two barriers related by its measured gap, and were 0.45 eV off for electrons and 0.53 for holes (root mean square), with the largest misses on wide gaps. Their differences between two substrates under one metal beat predicting none, though for electrons only narrowly without the gaps of over 5 eV, but those between two metals on one substrate didn't: they were 0.44 eV off against 0.38, though 70% of those measured at 0.2 eV or more had the right sign. The works were compared with those of 62 pairs, mostly from liquid drops on ceramics or glass and then raised by 28% (the median by which the solid metals' calculated surface energies exceed their liquids' measured surface tensions), and were 0.76 J/m² too high on average, most of all on nitrides, SiC and diamond, and their differences were worse than predicting none (1.04 against 0.54 J/m²). The dipole is unchecked. Where two metals' barriers were calculated to differ by 0.65 eV or more, the measured difference was typically a third of that, so a ranking of metals is the calculation's, and may not hold in real contacts. The 25 electron barriers that were calculated at 0.6 eV or less, with 1.5 eV or more for holes, were 0.5 eV too low on average. About a fifth of the library was added after this comparison: most of its magnets, ordered alloys and semimetals, every crystal of over 24 atoms, and those with Pr, Nd or a noble gas. Eleven electron barriers with those metals, seven of them Cr's, were then 0.77 eV off, or 0.43 without Cr on BN, which was 2.2 eV too low. Three more were stopped unfinished.", "properties": {"electron barrier": {"bar": "missed, with an error in a change of substrate of 0.63 eV, against a bar of 0.40 and 1.31 for predicting no change", "least_change_taken_as_resolved": "0.65 eV"}, "hole barrier": {"bar": "missed, with an error in a change of substrate of 0.80 eV, against a bar of 0.40 and 1.71 for predicting no change", "least_change_taken_as_resolved": "0.8 eV"}}, "failed": {"a barrier's change between two metals on one substrate": "an error of 0.44 eV, against a bar of 0.40 and 0.38 for predicting no change", "work of separation": "an error in a change of 1.04 J/m², against a bar of 0.45 and 0.54 for predicting no change"}}, "warnings": ["Nothing tests how far the two crystals would react in time, or whether this interface could be grown. Other faces, endings or oxygen contents can give very different values."], "caution": "Some of these results are doubtful; see the notes after them.", "substrate": {"formula": "GeO2", "space_group": "P4_2/mnm", "lattice_lengths_A": [4.4, 4.4, 2.875], "face": "(100)", "cells_in_the_ending": 1, "outer_planes_before_relaxing": "O, Ge at 0.9 Å, O at 1.7 Å, O at 2.2 Å", "on_the_relaxed_bare_face": "each element's outermost atom lies at a depth of 0.0 Å for O and 1.0 Å for Ge", "hse06_gap_eV": 3.75, "r2scan_rvv10_gap_without_spin_orbit_coupling_eV": 2.51, "spin_orbit_coupling_included": true, "bare_ionisation_energy_eV": 9.57, "bare_electron_affinity_eV": 5.82}, "film": {"formula": "W", "space_group": "Im-3m", "lattice_lengths_A": [3.159, 3.159, 3.159], "face": "(110)", "cells_in_the_ending": 1, "outer_planes_before_relaxing": "W, W at 2.2 Å", "note": "The lattice lengths are the unstrained crystal's, and the bare levels the strained film's.", "bare_work_function_eV": 4.92}, "fit": "7 cells of W(110) on 4 of GeO₂(100), with [1-13] along [01-1], in 50.6 Å² and 138 atoms; the film is strained by +2.2% and +0.2% in the plane and −0.8% along its normal", "values": {"electron_barrier_eV": 0.07, "hole_barrier_eV": 3.68, "work_of_separation_J_per_m2": 3.08, "shortest_distance_across_A": 1.95, "interface_dipole_eV": -0.98}, "standard_errors": {"electron_barrier_eV": 0.2, "hole_barrier_eV": 0.2, "interface_dipole_eV": 0.2}, "definitions": {"electron_barrier_eV": "The substrate's conduction edge less the Fermi level.", "hole_barrier_eV": "The Fermi level less the substrate's valence edge.", "work_of_separation_J_per_m2": "The energy to part the interface into two relaxed slabs, with the film still strained.", "shortest_distance_across_A": "The shortest distance between an atom of the substrate and one of the film.", "interface_dipole_eV": "How far joining raises the film's levels against the substrate's, from where a common vacuum level puts them.", "standard_errors": "Rough allowances for tied endings, a field in a slab, charge in r²SCAN's bands or a semimetal's gap on the k-mesh. They aren't statistical, and leave out the method's own error."}, "search": ["the learned potential PET-MAD, with D3's dispersion, relaxed 32 placings, and has a work of separation of 2.77 J/m² for this one", "GeO₂ ends, before relaxing and in one cell of its face, in O, Ge at 0.9 Å, O at 1.7 Å, O at 2.2 Å"], "other_endings": [], "bonding": "shortest distance across 1.95 Å (W–O, the film's atom first); contacts within 1.17 times their covalent radii and 0.7 Å of both atoms' shortest: W–O 19.8 per nm² at 1.95–2.37 Å, W–Ge 7.9 per nm² at 2.61–2.77 Å", "structure": {"cell_A": [[2.875, 4.4, 0.0], [-8.626, 4.4, 0.0], [0.0, 0.0, 43.2]], "symbols": "O Ge O O Ge O O Ge O O Ge O O Ge O O Ge O O Ge O O Ge O O Ge O O Ge O O Ge O O Ge O O Ge O O Ge O O Ge O O Ge O O Ge O O Ge O O Ge O O Ge O O Ge O O Ge O O Ge O O Ge O O Ge O O Ge O O Ge O O Ge O O Ge O O Ge O O Ge O O Ge O W W W W W W W W W W W W W W W W W W W W W W W W W W W W W W W W W W W W W W W W W W", "substrate_atoms": 96, "positions_from_the_learned_potential_A": [[-5.75, 6.0, 6.64], [-4.31, 6.52, 7.62], [-5.75, 7.6, 8.39], [-4.31, 5.32, 9.0], [-5.75, 4.4, 9.82], [-4.31, 7.94, 10.66], [-5.75, 5.74, 11.17], [-4.31, 6.6, 12.02], [-5.75, 7.46, 12.87], [-4.31, 5.26, 13.36], [-5.75, 4.4, 14.22], [-4.31, 7.94, 15.07], [-5.75, 5.74, 15.56], [-4.31, 6.6, 16.42], [-5.75, 7.46, 17.27], [-4.31, 5.26, 17.76], [-5.75, 4.4, 18.62], [-4.31, 7.96, 19.53], [-5.75, 5.77, 19.97], [-4.32, 6.59, 20.83], [-5.76, 7.42, 21.8], [-4.36, 5.17, 22.15], [-5.81, 4.42, 22.97], [-4.05, 6.38, 24.42], [-2.88, 6.0, 6.64], [-1.44, 6.52, 7.62], [-5.75, 3.2, 8.39], [-1.44, 5.32, 9.0], [-2.88, 4.4, 9.82], [-4.31, 3.54, 10.66], [-2.88, 5.74, 11.17], [-1.44, 6.6, 12.02], [-5.75, 3.06, 12.87], [-1.44, 5.26, 13.36], [-2.88, 4.4, 14.22], [-4.31, 3.54, 15.07], [-2.88, 5.74, 15.56], [-1.44, 6.6, 16.42], [-5.75, 3.06, 17.27], [-1.44, 5.26, 17.76], [-2.88, 4.4, 18.62], [-4.33, 3.56, 19.51], [-2.87, 5.73, 20.01], [-4.31, 2.2, 20.81], [-5.77, 2.97, 21.77], [-1.39, 5.24, 22.23], [-2.82, 4.38, 23.01], [-4.3, 2.9, 24.32], [-0.0, 1.6, 6.64], [-7.19, 6.52, 7.62], [0.0, 3.2, 8.39], [-7.19, 5.32, 9.0], [0.0, 0.0, 9.82], [1.44, 3.54, 10.66], [-0.0, 1.34, 11.17], [1.44, 2.2, 12.02], [-0.0, 3.06, 12.87], [-7.19, 5.26, 13.36], [0.0, 0.0, 14.22], [1.44, 3.54, 15.07], [0.0, 1.34, 15.56], [1.44, 2.2, 16.42], [-0.0, 3.06, 17.27], [-7.19, 5.26, 17.76], [0.0, 0.0, 18.62], [1.45, 3.57, 19.5], [0.01, 1.37, 19.94], [1.44, 2.22, 20.78], [0.05, 3.04, 21.67], [-7.21, 5.23, 22.1], [-0.05, 0.13, 22.98], [-7.08, 6.67, 24.42], [-2.88, 1.6, 6.64], [-1.44, 2.12, 7.62], [-2.88, 3.2, 8.39], [-1.44, 0.92, 9.0], [0.0, 4.4, 9.82], [-1.44, 3.54, 10.66], [-0.0, 5.74, 11.17], [-1.44, 2.2, 12.02], [-2.88, 3.06, 12.87], [-1.44, 0.86, 13.36], [-0.0, 4.4, 14.22], [-1.44, 3.54, 15.07], [-0.0, 5.74, 15.56], [-1.44, 2.2, 16.42], [-2.88, 3.06, 17.27], [-1.44, 0.86, 17.76], [-0.0, 4.4, 18.62], [-1.44, 3.56, 19.5], [-0.01, 5.75, 19.96], [-1.44, 2.21, 20.79], [-2.9, 3.05, 21.68], [-1.45, 0.86, 22.1], [0.0, 4.32, 23.04], [-1.37, 3.02, 23.69], [-5.32, 8.08, 36.56], [-5.52, 6.51, 34.43], [-5.31, 8.08, 32.22], [-5.52, 6.51, 30.0], [-5.31, 8.07, 27.79], [-5.54, 6.51, 25.7], [-1.62, 1.17, 36.56], [1.05, 4.0, 34.43], [-1.62, 1.17, 32.22], [1.05, 4.0, 30.0], [-1.6, 1.15, 27.81], [1.08, 4.04, 25.48], [0.84, 2.43, 36.56], [-7.98, 5.25, 34.43], [0.85, 2.43, 32.22], [-7.98, 5.26, 30.01], [0.82, 2.43, 27.8], [-8.03, 5.25, 25.58], [-3.67, 3.06, 36.56], [-1.0, 5.88, 34.43], [-3.67, 3.06, 32.22], [-1.0, 5.88, 30.01], [-3.68, 3.05, 27.78], [-0.9, 5.94, 25.65], [-1.21, 4.31, 36.56], [-1.41, 2.74, 34.43], [-1.21, 4.31, 32.22], [-1.42, 2.74, 30.0], [-1.2, 4.3, 27.79], [-1.41, 2.74, 25.56], [-5.73, 4.94, 36.56], [-5.93, 3.37, 34.43], [-5.72, 4.94, 32.22], [-5.93, 3.37, 30.0], [-5.72, 4.94, 27.78], [-5.93, 3.44, 25.48], [-3.26, 6.2, 36.56], [-3.47, 4.63, 34.43], [-3.26, 6.2, 32.22], [-3.47, 4.63, 30.0], [-3.24, 6.2, 27.81], [-3.39, 4.69, 25.53]], "relaxed_positions_A": [[-5.75, 6.0, 6.64], [-4.31, 6.52, 7.62], [-5.75, 7.6, 8.39], [-4.31, 5.32, 9.0], [-5.75, 4.4, 9.82], [-4.31, 7.94, 10.66], [-5.75, 5.74, 11.17], [-4.31, 6.6, 12.02], [-5.75, 7.46, 12.87], [-4.31, 5.26, 13.36], [-5.75, 4.4, 14.22], [-4.31, 7.94, 15.07], [-5.75, 5.74, 15.56], [-4.31, 6.6, 16.42], [-5.75, 7.46, 17.27], [-4.31, 5.26, 17.76], [-5.75, 4.4, 18.62], [-4.31, 7.95, 19.5], [-5.75, 5.77, 19.94], [-4.32, 6.57, 20.85], [-5.75, 7.42, 21.77], [-4.35, 5.16, 22.13], [-5.8, 4.42, 22.96], [-4.07, 6.41, 24.41], [-2.88, 6.0, 6.64], [-1.44, 6.52, 7.62], [-5.75, 3.2, 8.39], [-1.44, 5.32, 9.0], [-2.88, 4.4, 9.82], [-4.31, 3.54, 10.66], [-2.88, 5.74, 11.17], [-1.44, 6.6, 12.02], [-5.75, 3.06, 12.87], [-1.44, 5.26, 13.36], [-2.88, 4.4, 14.22], [-4.31, 3.54, 15.07], [-2.88, 5.74, 15.56], [-1.44, 6.6, 16.42], [-5.75, 3.06, 17.27], [-1.44, 5.26, 17.76], [-2.88, 4.4, 18.62], [-4.33, 3.55, 19.48], [-2.87, 5.73, 19.98], [-4.31, 2.18, 20.82], [-5.76, 2.98, 21.73], [-1.38, 5.23, 22.22], [-2.79, 4.33, 23.05], [-4.31, 2.89, 24.31], [-0.0, 1.6, 6.64], [-7.19, 6.52, 7.62], [0.0, 3.2, 8.39], [-7.19, 5.32, 9.0], [0.0, 0.0, 9.82], [1.44, 3.54, 10.66], [-0.0, 1.34, 11.17], [1.44, 2.2, 12.02], [0.0, 3.06, 12.87], [-7.19, 5.26, 13.36], [0.0, 0.0, 14.22], [1.44, 3.54, 15.07], [0.0, 1.34, 15.56], [1.44, 2.2, 16.42], [0.0, 3.06, 17.27], [-7.19, 5.26, 17.76], [0.0, 0.0, 18.62], [1.45, 3.56, 19.47], [0.01, 1.37, 19.91], [1.45, 2.22, 20.78], [0.04, 3.06, 21.64], [-7.21, 5.24, 22.07], [-0.05, 0.14, 22.99], [-7.09, 6.69, 24.45], [-2.88, 1.6, 6.64], [-1.44, 2.12, 7.62], [-2.88, 3.2, 8.39], [-1.44, 0.92, 9.0], [0.0, 4.4, 9.82], [-1.44, 3.54, 10.66], [-0.0, 5.74, 11.17], [-1.44, 2.2, 12.02], [-2.88, 3.06, 12.87], [-1.44, 0.86, 13.36], [0.0, 4.4, 14.22], [-1.44, 3.54, 15.07], [0.0, 5.74, 15.56], [-1.44, 2.2, 16.42], [-2.88, 3.06, 17.27], [-1.44, 0.86, 17.76], [0.0, 4.4, 18.62], [-1.44, 3.55, 19.47], [-0.01, 5.75, 19.94], [-1.43, 2.2, 20.79], [-2.9, 3.06, 21.65], [-1.44, 0.85, 22.06], [0.02, 4.31, 23.05], [-1.4, 3.03, 23.67], [-5.36, 8.1, 36.56], [-5.57, 6.53, 34.43], [-5.36, 8.1, 32.22], [-5.57, 6.53, 30.0], [-5.36, 8.09, 27.78], [-5.58, 6.52, 25.73], [-1.67, 1.19, 36.56], [1.01, 4.01, 34.43], [-1.66, 1.19, 32.22], [1.01, 4.02, 30.0], [-1.65, 1.18, 27.82], [1.03, 4.1, 25.49], [0.8, 2.44, 36.56], [-8.03, 5.27, 34.43], [0.8, 2.44, 32.22], [-8.02, 5.28, 30.02], [0.77, 2.45, 27.79], [-8.08, 5.26, 25.6], [-3.72, 3.07, 36.56], [-1.05, 5.9, 34.43], [-3.72, 3.07, 32.22], [-1.04, 5.91, 30.02], [-3.7, 3.07, 27.78], [-0.95, 5.96, 25.66], [-1.25, 4.33, 36.56], [-1.46, 2.76, 34.43], [-1.25, 4.33, 32.22], [-1.46, 2.77, 30.01], [-1.24, 4.33, 27.79], [-1.46, 2.79, 25.6], [-5.77, 4.96, 36.56], [-5.98, 3.39, 34.43], [-5.77, 4.96, 32.22], [-5.97, 3.39, 30.01], [-5.77, 4.96, 27.78], [-5.97, 3.44, 25.47], [-3.31, 6.22, 36.56], [-3.51, 4.64, 34.43], [-3.31, 6.22, 32.22], [-3.51, 4.65, 30.01], [-3.28, 6.21, 27.81], [-3.48, 4.75, 25.53]], "largest_force_eV_per_A": 0.054}, "notes_on_the_results": {"known_limit": "Against measurements of liquid metals on crystals with a gap, this method's works of separation did worse than predicting no change. They are those of ideal, clean faces, and can be many times the measured ones, above all on diamond, SiC and nitrides. ", "warnings": ["The Fermi level has reached r²SCAN's own conduction band, whose carriers hold it back, so the barriers are less sure. The edges are read just behind the relaxed atoms.", "The joined cell has rearranged, moving an atom of O in GeO₂ by 1.6 Å, and another search could end elsewhere.", "The crystals have begun to react or mix, and the values include that. These atoms have lost at least half of their shortest bonds to their own crystal, and are bonded to the other: 3 O of GeO₂ (from Ge to W)."]}, "run_times": ["structure search with the learned potential PET-MAD and D3 (138 atoms): 303 s on 16 vCPUs (Intel Xeon).", "r²SCAN+rVV10 potentials and edges of a bulk crystal in our DFT code (6 atoms): 4 s on 16 vCPUs (AMD EPYC).", "HSE06 band edges of a bulk crystal in our DFT code (6 atoms): 5 s on 16 vCPUs (AMD EPYC).", "r²SCAN+rVV10 relaxation of a slab in our DFT code, 3 runs (42 to 138 atoms): 48 to 513 s each on 16 vCPUs (AMD EPYC, Intel Xeon).", "r²SCAN+rVV10 single point of a slab in our DFT code, 3 runs (42 to 138 atoms): 53 to 389 s each on 16 vCPUs (AMD EPYC, Intel Xeon)."]}